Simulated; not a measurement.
{"material": "F-43m InP(111)B on P6₃/mmc InSe(0001)", "family": "junctions of semiconductors and insulators", "design": {"substrate": "InSe", "film": "InP", "fit": 1}, "method": "One abrupt interface between two stoichiometric slabs in vacuum, at 0 K, with the film strained to the substrate. Indices are on the axes of each space group's standard setting. Each crystal was relaxed beforehand in r²SCAN+rVV10 in VASP. The learned potential PET-MAD ranked its faces and endings, and with D3 chose the arrangement, and but for magnetic metals and some other magnets set the film's thinning and inner displacements and each slab's far face, which DFT holds as they are. r²SCAN+rVV10 in our DFT code (PAW, 480 eV, dipole correction) relaxed up to 6 Å on each side of the interface, and the same atoms of each slab alone, for up to three pairs of endings. The values are those of the pair with the highest work of separation less the cost of its two cuts, which is the potential's less what the bare slabs gain in DFT. Band edges are those of the unstrained bulk crystals in HSE06, plus any spin–orbit shift from r²SCAN in VASP, lined up by the atoms' potentials in each slab's middle, and followed to the interface along any field there.", "check_against_measurements": {"summary": "The valence offsets were compared with published measurements on 103 pairs, whatever face was measured, and the conduction offsets on 40, many of them derived from measured gaps. They were 0.91 and 0.93 eV off (root mean square). Half of the valence offsets were within 0.38 eV, but 19 missed by over 1 eV, and the worst by 3.9 eV. Sorted afterwards, those with a face that is said to be made neutral by a partly filled plane, or with a warning of a field, did no better than predicting no change, and those with a gap of over 6 eV were about 1.2 eV off. The work and the dipole are unchecked. About a fifth of the library was added after this comparison: most of its magnets, ordered alloys and semimetals, every crystal of over 24 atoms, and those with Pr, Nd or a noble gas.", "properties": {"valence offset": {"bar": "missed, with a mean error in a change of 0.92 eV, against a bar of 0.35 and 1.76 for predicting no change", "least_change_taken_as_resolved": "0.95 eV"}, "conduction offset": {"bar": "missed, with a mean error in a change of 0.70 eV, against a bar of 0.35 and 1.42 for predicting no change", "least_change_taken_as_resolved": "0.95 eV"}}}, "known_limit": "Our DFT code often warns that a k-mesh, which is shifted off Γ, lacks the crystal's symmetry. For 107 bulk crystals with that warning, the HSE06 gaps were within 0.1 eV of VASP's. Its effect on the slabs is untested.", "warnings": ["Nothing tests how far the two crystals would react in time, or whether this interface could be grown. Other faces, endings or oxygen contents can give very different values."], "caution": "Some of these results are doubtful; see the notes after them.", "substrate": {"formula": "InSe", "space_group": "P6_3/mmc", "lattice_lengths_A": [4.026, 4.026, 16.911], "face": "(0001)", "cells_in_the_ending": 1, "outer_planes_before_relaxing": "Se, In at 1.3 Å", "on_the_relaxed_bare_face": "each element's outermost atom lies at a depth of 0.0 Å for Se and 1.3 Å for In", "hse06_gap_eV": 1.12, "r2scan_rvv10_gap_without_spin_orbit_coupling_eV": 0.81, "spin_orbit_coupling_included": true, "bare_ionisation_energy_eV": 5.69, "bare_electron_affinity_eV": 4.57}, "film": {"formula": "InP", "space_group": "F-43m", "lattice_lengths_A": [5.886, 5.886, 5.886], "face": "(111)B", "cells_in_the_ending": 4, "outer_planes_before_relaxing": "In, P₄ at 2.5 Å", "on_the_relaxed_bare_face": "each element's outermost atom lies at a depth of 0.0 Å for In and 1.0 Å for P", "note": "The lattice lengths are the unstrained crystal's, and the bare levels the strained film's.", "hse06_gap_eV": 1.38, "r2scan_rvv10_gap_without_spin_orbit_coupling_eV": 1.06, "spin_orbit_coupling_included": true, "bare_ionisation_energy_eV": 4.91, "bare_electron_affinity_eV": 3.53}, "fit": "4 cells of InP(111)B on 4 of InSe(0001), with [1-10] along [11-20], in 56.1 Å² and 104 atoms; the film is strained by −3.3% and −3.3% in the plane and +2.2% along its normal", "values": {"valence_offset_eV": 1.1, "conduction_offset_eV": 1.36, "work_of_separation_J_per_m2": 0.35, "shortest_distance_across_A": 2.69, "interface_dipole_eV": 0.33, "alignment": "staggered (type II), with the lower conduction edge in InSe and the higher valence edge in InP"}, "standard_errors": {"valence_offset_eV": 0.2, "conduction_offset_eV": 0.2, "interface_dipole_eV": 0.2}, "definitions": {"valence_offset_eV": "The film's valence edge less the substrate's.", "conduction_offset_eV": "The film's conduction edge less the substrate's.", "work_of_separation_J_per_m2": "The energy to part the interface into two relaxed slabs, with the film still strained.", "shortest_distance_across_A": "The shortest distance between an atom of the substrate and one of the film.", "interface_dipole_eV": "How far joining raises the film's levels against the substrate's, from where a common vacuum level puts them.", "standard_errors": "Rough allowances for tied endings, a field in a slab, charge in r²SCAN's bands or a semimetal's gap on the k-mesh. They aren't statistical, and leave out the method's own error."}, "search": ["the learned potential PET-MAD, with D3's dispersion, relaxed 32 placings of 2 pairs of endings, and has a work of separation of 0.43 J/m² for this one", "InSe ends, before relaxing and in one cell of its face, in Se, In at 1.3 Å", "InP(111)B is made neutral by a partly filled outer plane, and ends, before relaxing and in 4 cells of its face, in In, P₄ at 2.5 Å"], "other_endings": ["in the same DFT with InP ending in P₃, In₄ at 0.8 Å, which ranks 0.22 J/m² behind: valence offset −0.37 eV, conduction offset −0.11 eV, dipole +0.29 eV and work of separation 0.25 J/m², with a bare ionisation energy of 6.35 eV for InP and P–Se nearest across (its joined cell's furthest atom, of In, moved 0.42 Å; less sure, for next to no gap in the joined cell and states deep in a bare slab's gap)"], "bonding": "shortest distance across 2.69 Å (In–Se, the film's atom first); contacts within 1.17 times their covalent radii and 0.7 Å of both atoms' shortest: In–Se 1.8 per nm² at 2.69 Å", "structure": {"cell_A": [[8.051, 0.0, 0.0], [-4.026, 6.973, 0.0], [0.0, 0.0, 60.48]], "symbols": "Se In In Se Se In In Se Se In In Se Se In In Se Se In In Se Se In In Se Se In In Se Se In In Se Se In In Se Se In In Se Se In In Se Se In In Se In In In P P P P In In In In P P P P In In In In P P P P In In In In P P P P In In In In P P P P In In In In P P P P In In In In P P P P In", "substrate_atoms": 48, "positions_from_the_learned_potential_A": [[0.01, 2.33, 6.79], [2.02, 1.17, 8.06], [2.01, 1.16, 10.86], [0.0, 2.32, 12.13], [2.01, 1.16, 15.26], [0.0, 2.32, 16.52], [0.0, 2.32, 19.32], [2.01, 1.16, 20.58], [0.0, 2.32, 23.71], [2.01, 1.16, 25.01], [2.02, 1.15, 27.83], [0.0, 2.31, 29.14], [-2.01, 5.82, 6.79], [0.01, 4.66, 8.06], [0.0, 4.65, 10.86], [-2.01, 5.81, 12.13], [0.0, 4.65, 15.26], [-2.01, 5.81, 16.52], [-2.01, 5.81, 19.32], [0.0, 4.65, 20.58], [-2.01, 5.81, 23.71], [-0.01, 4.64, 24.95], [-0.16, 4.55, 27.74], [-2.01, 5.81, 29.15], [4.03, 2.33, 6.79], [6.04, 1.17, 8.06], [6.04, 1.16, 10.86], [4.03, 2.32, 12.13], [6.04, 1.16, 15.26], [4.03, 2.32, 16.52], [4.03, 2.32, 19.32], [6.04, 1.16, 20.58], [4.03, 2.32, 23.71], [6.04, 1.18, 24.95], [6.04, 1.34, 27.74], [4.03, 2.31, 29.14], [2.02, 5.82, 6.79], [4.03, 4.66, 8.06], [4.03, 4.65, 10.86], [2.01, 5.81, 12.13], [4.03, 4.65, 15.26], [2.01, 5.81, 16.52], [2.01, 5.81, 19.32], [4.03, 4.65, 20.58], [2.01, 5.81, 23.71], [4.04, 4.64, 24.95], [4.2, 4.55, 27.74], [2.02, 5.8, 28.68], [5.91, 3.38, 53.69], [2.21, 3.38, 53.69], [4.06, 0.16, 53.69], [1.73, 0.97, 53.55], [6.38, 0.96, 53.54], [4.06, 4.99, 53.54], [0.03, 4.63, 53.45], [6.08, 1.14, 50.96], [2.02, 1.14, 50.97], [0.03, 4.63, 50.86], [4.05, 4.65, 50.96], [-2.0, 5.8, 49.98], [2.05, 5.8, 49.98], [4.05, 2.31, 50.02], [0.03, 2.29, 49.98], [2.03, 5.8, 47.46], [-1.99, 5.8, 47.46], [0.02, 2.31, 47.46], [4.04, 2.31, 47.46], [-1.99, 3.47, 46.53], [2.03, 3.47, 46.53], [0.02, 6.96, 46.53], [-4.01, 6.96, 46.53], [2.03, 3.47, 43.99], [-1.99, 3.47, 43.99], [-4.01, 6.96, 43.99], [0.02, 6.96, 43.99], [6.06, 1.15, 43.06], [2.03, 1.15, 43.06], [0.02, 4.63, 43.06], [4.04, 4.63, 43.06], [2.03, 1.15, 40.52], [6.06, 1.15, 40.52], [4.04, 4.63, 40.52], [0.02, 4.63, 40.52], [2.03, 5.8, 39.59], [-1.99, 5.8, 39.59], [0.02, 2.31, 39.59], [4.04, 2.31, 39.59], [-1.99, 5.8, 37.05], [2.03, 5.8, 37.05], [4.04, 2.31, 37.05], [0.02, 2.31, 37.05], [2.03, 3.47, 36.19], [-1.99, 3.47, 35.94], [-4.0, 6.96, 36.19], [0.02, 6.96, 36.19], [-2.0, 3.48, 33.19], [2.02, 3.33, 33.68], [3.91, 0.06, 33.68], [0.14, 0.06, 33.68], [2.02, 1.15, 32.46], [6.05, 1.0, 32.65], [3.9, 4.71, 32.64], [0.14, 4.71, 32.65], [2.02, 5.8, 31.29]], "relaxed_positions_A": [[0.01, 2.33, 6.79], [2.02, 1.17, 8.06], [2.01, 1.16, 10.86], [0.0, 2.32, 12.13], [2.01, 1.16, 15.26], [0.0, 2.32, 16.52], [0.0, 2.32, 19.32], [2.01, 1.16, 20.58], [0.0, 2.32, 23.71], [2.01, 1.16, 25.02], [2.01, 1.16, 27.84], [-0.0, 2.32, 29.14], [-2.01, 5.82, 6.79], [0.01, 4.66, 8.06], [0.0, 4.65, 10.86], [-2.01, 5.81, 12.13], [0.0, 4.65, 15.26], [-2.01, 5.81, 16.52], [-2.01, 5.81, 19.32], [0.0, 4.65, 20.58], [-2.01, 5.81, 23.71], [-0.02, 4.64, 24.96], [-0.16, 4.56, 27.74], [-2.01, 5.81, 29.14], [4.03, 2.33, 6.79], [6.04, 1.17, 8.06], [6.04, 1.16, 10.86], [4.03, 2.32, 12.13], [6.04, 1.16, 15.26], [4.03, 2.32, 16.52], [4.03, 2.32, 19.32], [6.04, 1.16, 20.58], [4.03, 2.32, 23.71], [6.04, 1.18, 24.96], [6.03, 1.34, 27.74], [4.02, 2.32, 29.14], [2.02, 5.82, 6.79], [4.03, 4.66, 8.06], [4.03, 4.65, 10.86], [2.01, 5.81, 12.13], [4.03, 4.65, 15.26], [2.01, 5.81, 16.52], [2.01, 5.81, 19.32], [4.03, 4.65, 20.58], [2.01, 5.81, 23.71], [4.04, 4.64, 24.96], [4.19, 4.55, 27.74], [2.02, 5.81, 28.65], [5.92, 3.37, 53.66], [2.21, 3.38, 53.66], [4.07, 0.16, 53.65], [1.74, 0.96, 53.52], [6.39, 0.96, 53.51], [4.07, 4.99, 53.51], [0.04, 4.62, 53.42], [6.09, 1.13, 50.93], [2.03, 1.13, 50.94], [0.04, 4.63, 50.82], [4.06, 4.65, 50.93], [-1.99, 5.8, 49.95], [2.06, 5.8, 49.95], [4.06, 2.3, 49.99], [0.03, 2.29, 49.95], [2.04, 5.79, 47.43], [-1.99, 5.79, 47.43], [0.03, 2.3, 47.43], [4.05, 2.3, 47.43], [-1.99, 3.47, 46.5], [2.04, 3.47, 46.5], [0.03, 6.95, 46.5], [-4.0, 6.95, 46.5], [2.04, 3.47, 43.96], [-1.99, 3.47, 43.96], [-4.0, 6.95, 43.96], [0.03, 6.95, 43.96], [6.06, 1.14, 43.03], [2.04, 1.14, 43.03], [0.03, 4.63, 43.03], [4.05, 4.63, 43.03], [2.04, 1.14, 40.49], [6.06, 1.14, 40.49], [4.05, 4.63, 40.49], [0.03, 4.63, 40.49], [2.04, 5.79, 39.55], [-1.99, 5.79, 39.55], [0.03, 2.3, 39.55], [4.05, 2.3, 39.55], [-1.99, 5.79, 37.01], [2.04, 5.79, 37.01], [4.05, 2.3, 37.01], [0.03, 2.3, 37.01], [2.04, 3.46, 36.14], [-1.99, 3.47, 35.92], [-3.99, 6.95, 36.14], [0.02, 6.95, 36.14], [-2.02, 3.48, 33.26], [2.03, 3.31, 33.63], [3.91, 0.06, 33.63], [0.16, 0.07, 33.63], [2.04, 1.14, 32.37], [6.06, 1.04, 32.61], [3.92, 4.7, 32.59], [0.12, 4.69, 32.61], [2.0, 5.81, 31.34]], "largest_force_eV_per_A": 0.018}, "notes_on_the_results": {"warnings": ["The slab of InP carries a field, by which its levels are put 0.15 eV higher at the interface than in its middle. The values are less sure for that.", "Alone, the slab of InP has states deep in its gap, as a face that isn't fully reconstructed does. Its bare levels, the dipole and the work may therefore be far from a real surface's, and so may the line-up where the crystals hardly bond.", "In r²SCAN's narrower gaps the two crystals' bands overlap, so charge that passes between them may make the offsets too small.", "The joined cell has rearranged, moving an atom of In in InP by 2.7 Å, and another search could end elsewhere.", "Alone, the slab of InP has rearranged, moving an atom of In by 2.7 Å, much as in the joined cell. Its bare levels are that slab's, and the work is measured against it."]}, "run_times": ["structure search with the learned potential PET-MAD and D3 (104 atoms): 230 s on 16 vCPUs (Intel Xeon).", "r²SCAN+rVV10 potentials and edges of a bulk crystal in our DFT code, 2 runs (2 to 8 atoms): 8 to 13 s each on 16 vCPUs (Intel Xeon).", "HSE06 band edges of a bulk crystal in our DFT code, 2 runs (2 to 8 atoms): 14 to 19 s each on 16 vCPUs (Intel Xeon).", "r²SCAN+rVV10 relaxation of a slab in our DFT code, 5 runs (48 to 104 atoms): 23 to 178 s each on 16 vCPUs (AMD EPYC).", "r²SCAN+rVV10 single point of a slab in our DFT code, 5 runs (48 to 104 atoms): 27 to 221 s each on 16 vCPUs (AMD EPYC, Intel Xeon)."]}